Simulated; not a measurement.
{"formula": "FrCdCmSe3", "space_group": "Cmcm", "property": "magnetic ordering temperature, exchange couplings and magnons", "method": {"name": "r²SCAN+rVV10 fit to collinear orders' energies, with a classical Monte Carlo", "program": "The DFT code and UppASD 6.0.2", "known_error": "Our tests had too few crystals with such spins to give its error."}, "notes": ["The couplings are from the energies of collinear orders, with the relaxed crystal held. 12 runs were made, in cells of up to 24 atoms. The k-meshes have 12 to 24 points.", "The Curie–Weiss temperature is much rougher than an ordering temperature, and can have the wrong sign where couplings compete.", "With the same couplings, quantum spins S would have mean-field and Curie–Weiss temperatures (S + 1)/S times as large as these classical ones.", "The remaining notes are on the crystal's structure and ground state.", "Nearly all the compounds of Cm and Fr from which the hull is built are copies of like elements' compounds, so a missing competing phase is likelier than usual.", "The gap in r²SCAN+rVV10 is typically 20 to 30% too narrow, by our tests.", "With spin–orbit coupling a gap in r²SCAN+rVV10 is usually too narrow, so it needn't be nearer the real one than the gap without.", "r²SCAN+rVV10 can choose the wrong magnetic order, or give one to a crystal that really has none."], "caution": "Some of these results are doubtful; see the notes after them.", "structure": {"cell": {"a": 4.318, "b": 16.114, "c": 11.257}, "sites": [["Fr", "4c", 0, 0.2578, 0.25], ["Cd", "4c", 0, 0.542, 0.25], ["Cm", "4a", 0, 0, 0], ["Se", "4c", 0, 0.9424, 0.25], ["Se", "8f", 0, 0.3798, 0.5476]], "relaxed_in": "r²SCAN+rVV10", "starting_structure": "a guess, made by putting other elements into another crystal's structure, with its cell estimated from like compounds, by learned potentials and a fit to DFT's volumes"}, "values": {"neel_temperature_K": null}, "ground_state": {"method": "r²SCAN+rVV10", "program": "dft", "energy_above_hull_meV_per_atom": 0, "magnetic_order": "antiferromagnetic"}, "notes_on_the_results": {"notes": ["Because of the f moments of Cm, none of the figures below is given as a value.", "They are fitted to E = −Σ J e·e over pairs of unit vectors, so a positive J favours parallel spins. There are 4 couplings, out to 8.3 Å, which take in those of longer bonds. Of the couplings, 2 are too small to tell from none, and taken as none. The model lacks a coupling between spins two steps apart along a row of neighbours, at 8.6 Å, which no order in a merely doubled cell can show. The fit misses the energies by 0.13 meV per spin, where those energies span 7.4 meV per spin. So large a misfit could hide weak couplings that matter, so the results are rough. The spins are Cm 7.0 μB, by the orders' net moments. Spin–orbit coupling is left out, and the functional describes the f moments of Cm badly, so what follows may be far from the truth.", "The chief couplings in meV, each with the first atom's number of such neighbours and how their spins lie: Cm–Cm −2.67 (2 at 4.32 Å, opposed), −1.02 (2 at 5.63 Å, opposed).", "All of one atom's couplings add up to: Cm +7.39 meV. In such a sum each counts as positive where it favours this order. In the model, parallel spins lie 7.4 meV per spin above this order, with the structure held.", "In the model this order is stable against every small turn, so no spiral, canting or other order lies lower. But the coupling that the model lacks, two steps along a row, can turn such an order into a spiral, and usually lowers the ordering temperature. So a spiral isn't ruled out for the crystal.", "In a classical Monte Carlo (UppASD) it orders at 11 K, against 29 K in mean field. In one direction its order has next to no stiffness, since its layers or chains are hardly coupled or since couplings cancel, and a lone layer or chain of such spins never quite orders. So the Monte Carlo's figure is only an estimate: the temperature at which the order spreads across the finite sample that was simulated, or across one of its layers. Whether and where the real crystal orders would depend on its anisotropy and on quantum fluctuations, which are left out. The Curie–Weiss temperature is −29 K for these classical spins.", "Magnons, by UppASD's linear spin-wave theory without anisotropy: their band is 2.1 meV wide, and long waves travel at 1.2 km/s in the fastest direction. The long waves' speed in the slowest direction couldn't be settled.", "The remaining notes are on the crystal's structure and ground state.", "The ground state's band edges weren't searched for again with spin–orbit coupling, so its gap with that may be too wide."]}, "run_times": {"this_property": ["r²SCAN+rVV10 single point, 7 runs (24 atoms, spin-polarised): from 64 s (12 k-points) to 3.0 min (15 k-points) on 16 vCPUs (Intel Xeon), summing to 13 min.", "r²SCAN+rVV10 single point, 5 runs (spin-polarised): from 2.7 min (12 atoms, 24 k-points) to 13 min (24 atoms, 12 k-points) on 4 vCPUs (Intel Xeon), summing to 40 min.", "UppASD, classical Heisenberg Monte Carlo temperature scan with the model's ground state and spin waves (4 spins and 8 couplings per cell, supercells of some thousands of spins): 36 s on 16 vCPUs (AMD EPYC).", "Together these used 6.3 vCPU-hours."]}}